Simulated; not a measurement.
{"formula": "La3ScS6", "space_group": "P2_1/m", "property": "effective masses", "method": {"name": "r²SCAN+rVV10 without spin–orbit coupling or phonons, as the bare bands' conductivity masses, averaged over each edge's carriers at 300 K", "program": "The DFT code and BoltzTraP2 26.3.1", "known_error": "In our tests against HSE06 with spin–orbit coupling, r²SCAN's mean masses were 8% off for the electrons of 12 semiconductors and 13% off for the holes of nine, which were mostly too light."}, "notes": ["A carrier's mass is the harmonic mean over directions.", "The distance to the next band is the least at one k-point, among the states within 0.1 eV of the edge.", "The remaining notes are on the crystal's structure and ground state.", "The gap in r²SCAN+rVV10 is typically 20 to 30% too narrow, by our tests."], "caution": "The crystal's structure or ground state is in some doubt; see the notes after the results.", "values": {"electron_mass_mₑ": 0.83, "electron_masses_by_direction_mₑ": {"along b": 0.58, "at 5° from [101]": 0.79, "at 2° from [10−1]": 1.6}, "electron_density_of_states_mass_mₑ": 0.88, "effective_density_of_conduction_states_at_300_K_per_cm3": 2.1e+19, "conduction_bottom_at": "Γ", "distance_to_the_next_conduction_band_eV": 0.48, "hole_mass_mₑ": 0.84, "hole_masses_by_direction_mₑ": {"at 7° from [10−1]": 0.41, "along b": 1.3, "at 11° from [101]": 2.7}, "hole_density_of_states_mass_mₑ": 1.1, "effective_density_of_valence_states_at_300_K_per_cm3": 2.7e+19, "valence_top_at": "Γ", "distance_to_the_next_valence_band_eV": 0.29}, "structure": {"cell": {"a": 10.96, "b": 4.061, "c": 11.634, "beta": 107.09}, "sites": [["La", "2e", 0.033, 0.25, 0.167], ["La", "2e", 0.4398, 0.25, 0.2925], ["La", "2e", 0.8076, 0.25, 0.4833], ["Sc", "2e", 0.3506, 0.25, 0.9205], ["S", "2e", 0.026, 0.25, 0.3974], ["S", "2e", 0.1322, 0.25, 0.9625], ["S", "2e", 0.3957, 0.25, 0.5518], ["S", "2e", 0.5782, 0.25, 0.9121], ["S", "2e", 0.6946, 0.25, 0.2208], ["S", "2e", 0.7673, 0.25, 0.7278]], "relaxed_in": "r²SCAN+rVV10", "starting_structure": "a guess, made by putting other elements into another crystal's structure, and relaxing or resizing it with learned potentials"}, "ground_state": {"method": "r²SCAN+rVV10", "program": "dft", "energy_above_hull_meV_per_atom": 57, "magnetic_order": "none"}, "notes_on_the_results": {"notes": ["The remaining notes are on the crystal's structure and ground state.", "The crystal lies 57 meV per atom above another structure of this formula, one built by analogy with a form of Gd₃ScS₆, in space group Pnnm."]}, "run_times": {"this_property": ["r²SCAN+rVV10 single point with band energies, 6 runs (20 atoms, 24 k-points): from 11 s (bands at 33 k-points) to 39 s (bands at 320 k-points) on 16 vCPUs (AMD EPYC), summing to 2.7 min.", "BoltzTraP2, band interpolation and Boltzmann transport (20 atoms, 5 bands, 455 irreducible k-points): 10 s on 4 vCPUs (AMD EPYC).", "Together these used 43 vCPU-minutes."]}}